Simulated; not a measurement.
{"series": "Wet etching by H₃O⁺ (hydrolysis), with 3 further water molecules: Si–CH₂SiH₃, with OH or F on the centre", "what_changes": "the number of F groups on the centre", "about": "These values are gathered from the members' own records, and the series may have further members that aren't given here. A pair of members is compared in the methods that have both. The methods disagree on it if two put it in opposite orders, each by more than any stated margin, and it's otherwise too close to tell if one is within that margin. Signs are counted likewise. A percentage is null where the mean size is within the margin. Agreement between methods doesn't show that they're right.", "quantities": [{"quantity": "the free-energy barrier at 25 °C, in kJ/mol, as the largest rise from the separate reactants, their complex or an intermediate", "methods_and_checks": ["Each cluster is a free molecule, whose name gives the bond that breaks after a dash, or as atoms 1 and 2 of its SMILES, and one step's rate isn't a film's etch rate. The functionals' values are def2-TZVPD single points by PySCF 2.15.1, in SMD water unless another continuum is named, on B3LYP-D4's structures, which a learned potential proposed, and with B3LYP-D4's vibrations. Any CCSD(T) is Psi4 1.11's DLPNO, with MP2's correction to the basis limit and ωB97M-V's solvation. The separate reactants are the cluster alone, and the etchant with its waters, each at 1 mol/L but for water, which is pure. Every method's barrier is along the path whose top is the lowest found by ωB97M-V, though it may start from a minimum beside that path, and every method's highest free energy is on that same path, which needn't be the lowest by the other methods. These calculations missed their check against measurements. ωB97M-V's barriers are 13 kJ/mol (17%) off on average for molecules in water, and order 49 of 53 clearly different pairs rightly, but its differences are about as far off as the measured ones are large. Against films' etch rates it's 27 kJ/mol (30%) off for Si, Ge and their compounds, and 44 (54%) too low for metals' oxides. It orders only 24 of 35 clear pairs of films rightly, and wrongly makes nitride faster than silica in dilute HF, and Ge slower than Si in H₂O₂.", "H₃O⁺ has to stay beside the bond, and one of its own few waters attacks, so its barrier is probably higher than in a bath. ", "Water's own path also runs in such a bath, so a barrier above water's doesn't mean that this etchant slows the step."], "members": [{"member": "Si(OH)₃–CH₂SiH₃", "note": "Dissociative.", "PBE0-D3(BJ)": 153.4, "r²SCAN-D4": 146.1, "LC-ωPBE-D3(BJ)": 165.8, "CCSD(T)": 170.7, "ωB97M-V in C-PCM": 160.1}, {"member": "Si(OH)₂F–CH₂SiH₃", "note": "Direct.", "PBE0-D3(BJ)": 169.2, "r²SCAN-D4": 160.5, "LC-ωPBE-D3(BJ)": 176.9, "CCSD(T)": 178.1, "ωB97M-V in C-PCM": 169.7}, {"member": "Si(OH)F₂–CH₂SiH₃", "note": "Associative. Its record lists a doubt.", "PBE0-D3(BJ)": 184.3, "r²SCAN-D4": 169.9, "LC-ωPBE-D3(BJ)": 187.2, "CCSD(T)": 201.1, "ωB97M-V in C-PCM": 198.1}, {"member": "SiF₃–CH₂SiH₃", "note": "Associative. Its record lists a doubt.", "PBE0-D3(BJ)": 179.7, "r²SCAN-D4": 165.6, "LC-ωPBE-D3(BJ)": 180.9, "CCSD(T)": 196.1, "ωB97M-V in C-PCM": 192.8}]}, {"quantity": "the path's highest free energy above the separate reactants at 25 °C, in kJ/mol", "methods_and_checks": ["Each cluster is a free molecule, whose name gives the bond that breaks after a dash, or as atoms 1 and 2 of its SMILES, and one step's rate isn't a film's etch rate. The functionals' values are def2-TZVPD single points by PySCF 2.15.1, in SMD water unless another continuum is named, on B3LYP-D4's structures, which a learned potential proposed, and with B3LYP-D4's vibrations. Any CCSD(T) is Psi4 1.11's DLPNO, with MP2's correction to the basis limit and ωB97M-V's solvation. The separate reactants are the cluster alone, and the etchant with its waters, each at 1 mol/L but for water, which is pure. Every method's barrier is along the path whose top is the lowest found by ωB97M-V, though it may start from a minimum beside that path, and every method's highest free energy is on that same path, which needn't be the lowest by the other methods. These calculations missed their check against measurements. ωB97M-V's barriers are 13 kJ/mol (17%) off on average for molecules in water, and order 49 of 53 clearly different pairs rightly, but its differences are about as far off as the measured ones are large. Against films' etch rates it's 27 kJ/mol (30%) off for Si, Ge and their compounds, and 44 (54%) too low for metals' oxides. It orders only 24 of 35 clear pairs of films rightly, and wrongly makes nitride faster than silica in dilute HF, and Ge slower than Si in H₂O₂.", "H₃O⁺ has to stay beside the bond, and one of its own few waters attacks, so its barrier is probably higher than in a bath. ", "Water's own path also runs in such a bath, so a barrier above water's doesn't mean that this etchant slows the step."], "members": [{"member": "Si(OH)₃–CH₂SiH₃", "PBE0-D3(BJ)": 153.4, "r²SCAN-D4": 146.1, "LC-ωPBE-D3(BJ)": 165.8, "CCSD(T)": 170.7, "ωB97M-V in C-PCM": 160.1}, {"member": "Si(OH)₂F–CH₂SiH₃", "PBE0-D3(BJ)": 169.2, "r²SCAN-D4": 160.5, "LC-ωPBE-D3(BJ)": 176.9, "CCSD(T)": 178.1, "ωB97M-V in C-PCM": 169.7}, {"member": "Si(OH)F₂–CH₂SiH₃", "PBE0-D3(BJ)": 184.3, "r²SCAN-D4": 169.9, "LC-ωPBE-D3(BJ)": 187.2, "CCSD(T)": 201.1, "ωB97M-V in C-PCM": 198.1}, {"member": "SiF₃–CH₂SiH₃", "PBE0-D3(BJ)": 179.7, "r²SCAN-D4": 165.6, "LC-ωPBE-D3(BJ)": 180.9, "CCSD(T)": 196.1, "ωB97M-V in C-PCM": 192.8}]}]}